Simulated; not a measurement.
{"material": "P6₃mc InN(10-10) on P4/nmm TmOI(001)", "family": "junctions of semiconductors and insulators", "design": {"substrate": "TmOI", "film": "InN", "fit": 1}, "method": "One abrupt interface between two stoichiometric slabs in vacuum, at 0 K, with the film strained to the substrate. Indices are on the axes of each space group's standard setting. Each crystal was relaxed beforehand in r²SCAN+rVV10 in VASP. The learned potential PET-MAD ranked its faces and endings, and with D3 chose the arrangement, and but for magnetic metals and some other magnets set the film's thinning and inner displacements and each slab's far face, which DFT holds as they are. r²SCAN+rVV10 in our DFT code (PAW, 480 eV, dipole correction) relaxed up to 6 Å on each side of the interface, and the same atoms of each slab alone, for up to three pairs of endings. The values are those of the pair with the highest work of separation less the cost of its two cuts, which is the potential's less what the bare slabs gain in DFT. Band edges are those of the unstrained bulk crystals in HSE06, plus any spin–orbit shift from r²SCAN in VASP, lined up by the atoms' potentials in each slab's middle, and followed to the interface along any field there.", "check_against_measurements": {"summary": "The valence offsets were compared with published measurements on 103 pairs, whatever face was measured, and the conduction offsets on 40, many of them derived from measured gaps. They were 0.91 and 0.93 eV off (root mean square). Half of the valence offsets were within 0.38 eV, but 19 missed by over 1 eV, and the worst by 3.9 eV. Sorted afterwards, those with a face that is said to be made neutral by a partly filled plane, or with a warning of a field, did no better than predicting no change, and those with a gap of over 6 eV were about 1.2 eV off. The work and the dipole are unchecked. About a fifth of the library was added after this comparison: most of its magnets, ordered alloys and semimetals, every crystal of over 24 atoms, and those with Pr, Nd or a noble gas.", "properties": {"valence offset": {"bar": "missed, with a mean error in a change of 0.92 eV, against a bar of 0.35 and 1.76 for predicting no change", "least_change_taken_as_resolved": "0.95 eV"}, "conduction offset": {"bar": "missed, with a mean error in a change of 0.70 eV, against a bar of 0.35 and 1.42 for predicting no change", "least_change_taken_as_resolved": "0.95 eV"}}}, "known_limit": "Where our DFT code holds a lanthanide's 4f shell in the core, it uses pslibrary's PAW files with an added f projector. That projector was set by agreement with VASP, so a repeat in VASP isn't wholly independent.", "warnings": ["The 4f electrons of Tm are held in the core, as for a trivalent atom, by pslibrary's PAW files with an added f projector that was set by agreement with VASP.", "Nothing tests how far the two crystals would react in time, or whether this interface could be grown. Other faces, endings or oxygen contents can give very different values."], "caution": "Some of these results are doubtful; see the notes after them.", "substrate": {"formula": "TmOI", "space_group": "P4/nmm", "lattice_lengths_A": [3.853, 3.853, 9.14], "face": "(001)", "cells_in_the_ending": 1, "outer_planes_before_relaxing": "I, Tm at 1.9 Å, O₂ at 3.0 Å", "on_the_relaxed_bare_face": "each element's outermost atom lies at a depth of 0.0 Å for I, 1.9 Å for Tm and 2.9 Å for O", "hse06_gap_eV": 4.01, "r2scan_rvv10_gap_without_spin_orbit_coupling_eV": 3.72, "spin_orbit_coupling_included": true, "bare_ionisation_energy_eV": 6.48, "bare_electron_affinity_eV": 2.47}, "film": {"formula": "InN", "space_group": "P6_3mc", "lattice_lengths_A": [3.54, 3.54, 5.723], "face": "(10-10)", "cells_in_the_ending": 1, "outer_planes_before_relaxing": "InN, InN at 1.0 Å", "on_the_relaxed_bare_face": "each element's outermost atom lies at a depth of 0.0 Å for N and 0.2 Å for In", "note": "The lattice lengths are the unstrained crystal's, and the bare levels the strained film's.", "hse06_gap_eV": 0.68, "r2scan_rvv10_gap_without_spin_orbit_coupling_eV": 0.04, "spin_orbit_coupling_included": true, "bare_ionisation_energy_eV": 5.8, "bare_electron_affinity_eV": 5.11}, "fit": "3 cells of InN(10-10) on 4 of TmOI(001), with [0001] along [110], in 59.4 Å² and 144 atoms; the film is strained by +2.6% and −4.8% in the plane and +0.9% along its normal", "values": {"valence_offset_eV": 1.28, "conduction_offset_eV": -2.05, "work_of_separation_J_per_m2": 0.32, "shortest_distance_across_A": 3.34, "interface_dipole_eV": 0.59, "alignment": "straddling (type I), with the lower conduction edge in InN and the higher valence edge in InN"}, "standard_errors": {}, "definitions": {"valence_offset_eV": "The film's valence edge less the substrate's.", "conduction_offset_eV": "The film's conduction edge less the substrate's.", "work_of_separation_J_per_m2": "The energy to part the interface into two relaxed slabs, with the film still strained.", "shortest_distance_across_A": "The shortest distance between an atom of the substrate and one of the film.", "interface_dipole_eV": "How far joining raises the film's levels against the substrate's, from where a common vacuum level puts them."}, "search": ["the learned potential PET-MAD, with D3's dispersion, relaxed 32 placings, and has a work of separation of 0.32 J/m² for this one", "TmOI ends, before relaxing and in one cell of its face, in I, Tm at 1.9 Å, O₂ at 3.0 Å", "InN ends, before relaxing and in one cell of its face, in InN, InN at 1.0 Å", "the potential has no spin, and was given Y in place of Tm"], "other_endings": [], "bonding": "shortest distance across 3.34 Å (In–I, the film's atom first); contacts within 1.17 times their covalent radii and 0.7 Å of both atoms' shortest: none", "structure": {"cell_A": [[3.853, 3.853, 0.0], [-7.705, 7.705, 0.0], [0.0, 0.0, 56.0]], "symbols": "I Tm O O Tm I I Tm O O Tm I I Tm O O Tm I I Tm O O Tm I I Tm O O Tm I I Tm O O Tm I I Tm O O Tm I I Tm O O Tm I In N In N In N In N In N In N In N In N In N In N In N In N In N In N In N In N In N In N In N In N In N In N In N In N In N In N In N In N In N In N In N In N In N In N In N In N In N In N In N In N In N In N In N In N In N In N In N In N", "substrate_atoms": 48, "positions_from_the_learned_potential_A": [[-1.93, 3.85, 7.5], [-3.85, 5.78, 9.42], [0.0, 7.7, 10.53], [-1.93, 5.78, 10.53], [-1.93, 3.85, 11.64], [-3.85, 5.78, 13.54], [-1.93, 3.85, 16.77], [-3.85, 5.78, 18.69], [0.0, 7.7, 19.81], [-1.92, 5.78, 19.8], [-1.93, 3.86, 20.91], [-3.88, 5.8, 22.77], [-1.93, 7.7, 7.5], [-3.85, 9.63, 9.42], [-3.85, 7.7, 10.53], [-1.93, 9.63, 10.53], [-1.93, 7.71, 11.64], [-3.85, 9.63, 13.54], [-1.93, 7.71, 16.77], [-3.85, 9.64, 18.66], [-3.85, 7.72, 19.79], [-1.94, 9.63, 19.8], [-1.93, 7.71, 20.89], [-3.86, 9.64, 22.88], [-5.78, 7.7, 7.5], [0.0, 1.92, 9.42], [-3.85, 11.56, 10.53], [-5.78, 9.63, 10.53], [-5.78, 7.71, 11.64], [0.0, 1.93, 13.54], [-5.78, 7.71, 16.77], [-0.0, 1.93, 18.69], [-3.85, 11.55, 19.8], [-5.77, 9.64, 19.79], [-5.78, 7.71, 20.89], [0.02, 1.9, 22.78], [1.93, 3.85, 7.5], [0.0, 5.78, 9.42], [0.0, 3.85, 10.53], [1.93, 5.78, 10.53], [1.93, 3.85, 11.64], [0.0, 5.78, 13.54], [1.93, 3.85, 16.77], [-0.0, 5.78, 18.68], [-0.0, 3.86, 19.8], [1.92, 5.78, 19.81], [1.93, 3.85, 20.9], [0.0, 5.77, 22.94], [-6.39, 7.21, 48.25], [-3.97, 9.63, 48.5], [-3.06, 7.97, 47.56], [-4.57, 6.45, 47.48], [0.13, 0.89, 45.37], [2.46, 3.22, 45.42], [-4.35, 9.25, 44.41], [-5.87, 7.73, 44.41], [-6.29, 7.32, 42.33], [-3.96, 9.65, 42.32], [-3.08, 7.96, 41.31], [-4.6, 6.44, 41.31], [0.13, 0.9, 39.24], [2.46, 3.23, 39.23], [-4.36, 9.24, 38.22], [-5.88, 7.72, 38.22], [-6.29, 7.32, 36.14], [-3.96, 9.65, 36.14], [-3.08, 7.96, 35.12], [-4.6, 6.44, 35.13], [0.13, 0.9, 33.05], [2.46, 3.23, 33.04], [-4.36, 9.24, 32.03], [-5.88, 7.72, 32.03], [-6.28, 7.33, 29.95], [-3.95, 9.65, 29.95], [-3.09, 7.96, 28.97], [-4.6, 6.44, 28.94], [0.16, 0.9, 26.79], [2.5, 3.23, 26.84], [-4.44, 9.15, 25.98], [-5.89, 7.7, 25.83], [-1.25, 2.07, 48.25], [1.17, 4.49, 48.5], [2.08, 2.83, 47.56], [0.56, 1.32, 47.48], [-2.44, 3.45, 45.37], [-0.11, 5.79, 45.42], [0.79, 4.12, 44.41], [-0.74, 2.59, 44.41], [-1.15, 2.18, 42.33], [1.18, 4.51, 42.32], [2.06, 2.82, 41.31], [0.54, 1.3, 41.31], [-2.43, 3.47, 39.24], [-0.1, 5.8, 39.23], [0.78, 4.11, 38.22], [-0.75, 2.59, 38.22], [-1.15, 2.18, 36.14], [1.18, 4.51, 36.14], [2.06, 2.82, 35.12], [0.54, 1.3, 35.13], [-2.43, 3.47, 33.05], [-0.1, 5.8, 33.04], [0.78, 4.11, 32.03], [-0.75, 2.59, 32.03], [-1.13, 2.18, 29.95], [1.2, 4.5, 29.95], [2.06, 2.81, 28.96], [0.54, 1.29, 28.93], [-2.41, 3.47, 26.86], [-0.07, 5.81, 26.91], [0.69, 4.02, 26.1], [-0.76, 2.58, 25.91], [-3.82, 4.64, 48.25], [-1.4, 7.06, 48.5], [-0.49, 5.4, 47.56], [-2.0, 3.89, 47.48], [-5.01, 6.02, 45.37], [-2.67, 8.36, 45.42], [-1.78, 6.68, 44.41], [-3.3, 5.16, 44.41], [-3.72, 4.75, 42.33], [-1.39, 7.08, 42.32], [-0.51, 5.39, 41.31], [-2.03, 3.87, 41.31], [-5.0, 6.03, 39.24], [-2.67, 8.37, 39.23], [-1.79, 6.68, 38.22], [-3.31, 5.15, 38.22], [-3.72, 4.75, 36.14], [-1.39, 7.08, 36.14], [-0.51, 5.39, 35.12], [-2.03, 3.87, 35.13], [-5.0, 6.03, 33.05], [-2.67, 8.37, 33.04], [-1.79, 6.68, 32.03], [-3.31, 5.15, 32.03], [-3.72, 4.77, 29.95], [-1.39, 7.09, 29.95], [-0.51, 5.38, 29.01], [-2.03, 3.87, 28.99], [-4.99, 6.06, 26.8], [-2.66, 8.39, 26.85], [-1.87, 6.57, 26.13], [-3.31, 5.13, 25.93]], "relaxed_positions_A": [[-1.93, 3.85, 7.5], [-3.85, 5.78, 9.42], [0.0, 7.7, 10.53], [-1.93, 5.78, 10.53], [-1.93, 3.85, 11.64], [-3.85, 5.78, 13.54], [-1.93, 3.85, 16.77], [-3.85, 5.78, 18.68], [0.0, 7.7, 19.74], [-1.92, 5.78, 19.73], [-1.93, 3.85, 20.8], [-3.88, 5.8, 22.63], [-1.93, 7.7, 7.5], [-3.85, 9.63, 9.42], [-3.85, 7.7, 10.53], [-1.93, 9.63, 10.53], [-1.93, 7.71, 11.64], [-3.85, 9.63, 13.54], [-1.93, 7.71, 16.77], [-3.85, 9.63, 18.65], [-3.85, 7.71, 19.72], [-1.94, 9.63, 19.73], [-1.93, 7.71, 20.78], [-3.85, 9.63, 22.73], [-5.78, 7.7, 7.5], [0.0, 1.92, 9.42], [-3.85, 11.56, 10.53], [-5.78, 9.63, 10.53], [-5.78, 7.71, 11.64], [0.0, 1.93, 13.54], [-5.78, 7.71, 16.77], [-0.0, 1.93, 18.68], [-3.85, 11.55, 19.73], [-5.77, 9.63, 19.72], [-5.78, 7.71, 20.79], [0.02, 1.9, 22.64], [1.93, 3.85, 7.5], [0.0, 5.78, 9.42], [0.0, 3.85, 10.53], [1.93, 5.78, 10.53], [1.93, 3.85, 11.64], [0.0, 5.78, 13.54], [1.93, 3.85, 16.77], [-0.0, 5.78, 18.67], [-0.0, 3.86, 19.74], [1.92, 5.78, 19.74], [1.93, 3.85, 20.78], [-0.0, 5.78, 22.76], [-6.38, 7.21, 48.23], [-3.96, 9.63, 48.49], [-3.05, 7.97, 47.54], [-4.57, 6.46, 47.47], [0.13, 0.89, 45.35], [2.47, 3.22, 45.4], [-4.34, 9.26, 44.39], [-5.87, 7.73, 44.39], [-6.28, 7.32, 42.31], [-3.95, 9.65, 42.31], [-3.07, 7.96, 41.29], [-4.59, 6.44, 41.3], [0.14, 0.9, 39.22], [2.47, 3.23, 39.21], [-4.35, 9.25, 38.2], [-5.88, 7.73, 38.2], [-6.28, 7.32, 36.13], [-3.95, 9.65, 36.12], [-3.07, 7.96, 35.1], [-4.59, 6.44, 35.11], [0.14, 0.9, 33.03], [2.47, 3.23, 33.03], [-4.35, 9.25, 32.01], [-5.88, 7.73, 32.02], [-6.27, 7.33, 29.93], [-3.95, 9.66, 29.93], [-3.08, 7.96, 28.95], [-4.6, 6.44, 28.92], [0.16, 0.91, 26.77], [2.5, 3.24, 26.83], [-4.45, 9.16, 25.98], [-5.9, 7.7, 25.79], [-1.24, 2.07, 48.23], [1.17, 4.49, 48.49], [2.08, 2.84, 47.54], [0.57, 1.32, 47.47], [-2.43, 3.46, 45.35], [-0.1, 5.79, 45.4], [0.79, 4.12, 44.39], [-0.73, 2.59, 44.39], [-1.14, 2.18, 42.31], [1.19, 4.52, 42.31], [2.07, 2.83, 41.29], [0.55, 1.3, 41.3], [-2.43, 3.47, 39.22], [-0.1, 5.8, 39.21], [0.78, 4.11, 38.2], [-0.74, 2.59, 38.2], [-1.14, 2.18, 36.13], [1.19, 4.52, 36.12], [2.07, 2.83, 35.1], [0.55, 1.3, 35.11], [-2.43, 3.47, 33.03], [-0.1, 5.8, 33.03], [0.78, 4.11, 32.01], [-0.74, 2.59, 32.02], [-1.13, 2.19, 29.93], [1.2, 4.51, 29.93], [2.06, 2.81, 28.94], [0.54, 1.3, 28.91], [-2.41, 3.48, 26.83], [-0.07, 5.82, 26.89], [0.68, 4.03, 26.07], [-0.76, 2.58, 25.87], [-3.81, 4.64, 48.23], [-1.39, 7.06, 48.49], [-0.49, 5.4, 47.54], [-2.0, 3.89, 47.47], [-5.0, 6.03, 45.35], [-2.67, 8.36, 45.4], [-1.77, 6.69, 44.39], [-3.3, 5.16, 44.39], [-3.71, 4.75, 42.31], [-1.38, 7.08, 42.31], [-0.5, 5.39, 41.29], [-2.02, 3.87, 41.3], [-5.0, 6.04, 39.22], [-2.67, 8.37, 39.21], [-1.79, 6.68, 38.2], [-3.31, 5.16, 38.2], [-3.71, 4.75, 36.13], [-1.38, 7.08, 36.12], [-0.5, 5.39, 35.1], [-2.02, 3.87, 35.11], [-5.0, 6.04, 33.03], [-2.67, 8.37, 33.03], [-1.79, 6.68, 32.01], [-3.31, 5.16, 32.02], [-3.71, 4.77, 29.93], [-1.39, 7.1, 29.93], [-0.51, 5.39, 28.99], [-2.03, 3.87, 28.96], [-4.99, 6.06, 26.78], [-2.66, 8.4, 26.83], [-1.87, 6.58, 26.08], [-3.32, 5.13, 25.88]], "largest_force_eV_per_A": 0.02}, "notes_on_the_results": {"warnings": ["In the slab of TmOI, the elements' potentials have shifted from the bulk's by amounts that differ by 0.31 eV, and their mean places its edges.", "r²SCAN all but closes InN's gap, so its edges are less sure."]}, "run_times": ["structure search with the learned potential PET-MAD and D3 (144 atoms): 366 s on 16 vCPUs (AMD EPYC).", "r²SCAN+rVV10 potentials and edges of a bulk crystal in our DFT code, 2 runs (4 to 6 atoms): 4 to 6 s each on 16 vCPUs (AMD EPYC).", "HSE06 band edges of a bulk crystal in our DFT code (6 atoms): 29 s on 16 vCPUs (AMD EPYC).", "HSE06 band edges of a bulk crystal in our DFT code (4 atoms): 6 s on 16 vCPUs (AMD EPYC).", "r²SCAN+rVV10 relaxation of a slab in our DFT code, 3 runs (48 to 144 atoms): 50 to 374 s each on 16 vCPUs (AMD EPYC).", "r²SCAN+rVV10 single point of a slab in our DFT code, 3 runs (48 to 144 atoms): 33 to 152 s each on 16 vCPUs (AMD EPYC, Intel Xeon)."]}